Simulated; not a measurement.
{"material": "Pnma CaTiO₃(001) on I-42d CuInS₂(110)", "family": "junctions of semiconductors and insulators", "design": {"substrate": "CuInS2", "film": "CaTiO3", "fit": 1}, "method": "One abrupt interface between two stoichiometric slabs in vacuum, at 0 K, with the film strained to the substrate. Indices are on the axes of each space group's standard setting. Each crystal was relaxed beforehand in r²SCAN+rVV10 in VASP. The learned potential PET-MAD ranked its faces and endings, and with D3 chose the arrangement, and but for magnetic metals and some other magnets set the film's thinning and inner displacements and each slab's far face, which DFT holds as they are. r²SCAN+rVV10 in our DFT code (PAW, 480 eV, dipole correction) relaxed up to 6 Å on each side of the interface, and the same atoms of each slab alone, for up to three pairs of endings. The values are those of the pair with the highest work of separation less the cost of its two cuts, which is the potential's less what the bare slabs gain in DFT. Band edges are those of the unstrained bulk crystals in HSE06, plus any spin–orbit shift from r²SCAN in VASP, lined up by the atoms' potentials in each slab's middle, and followed to the interface along any field there.", "check_against_measurements": {"summary": "The valence offsets were compared with published measurements on 103 pairs, whatever face was measured, and the conduction offsets on 40, many of them derived from measured gaps. They were 0.91 and 0.93 eV off (root mean square). Half of the valence offsets were within 0.38 eV, but 19 missed by over 1 eV, and the worst by 3.9 eV. Sorted afterwards, those with a face that is said to be made neutral by a partly filled plane, or with a warning of a field, did no better than predicting no change, and those with a gap of over 6 eV were about 1.2 eV off. The work and the dipole are unchecked. About a fifth of the library was added after this comparison: most of its magnets, ordered alloys and semimetals, every crystal of over 24 atoms, and those with Pr, Nd or a noble gas.", "properties": {"valence offset": {"bar": "missed, with a mean error in a change of 0.92 eV, against a bar of 0.35 and 1.76 for predicting no change", "least_change_taken_as_resolved": "0.95 eV"}, "conduction offset": {"bar": "missed, with a mean error in a change of 0.70 eV, against a bar of 0.35 and 1.42 for predicting no change", "least_change_taken_as_resolved": "0.95 eV"}}}, "known_limit": "Our DFT code often warns that a k-mesh, which is shifted off Γ, lacks the crystal's symmetry. For 107 bulk crystals with that warning, the HSE06 gaps were within 0.1 eV of VASP's. Its effect on the slabs is untested.", "warnings": ["Nothing tests how far the two crystals would react in time, or whether this interface could be grown. Other faces, endings or oxygen contents can give very different values."], "caution": "Some of these results are doubtful; see the notes after them.", "substrate": {"formula": "CuInS2", "space_group": "I-42d", "lattice_lengths_A": [5.497, 5.497, 11.102], "face": "(110)", "cells_in_the_ending": 1, "outer_planes_before_relaxing": "CuInS₂, CuInS₂ at 2.1 Å", "on_the_relaxed_bare_face": "each element's outermost atom lies at a depth of 0.0 Å for S, 0.7 Å for In and 0.8 Å for Cu", "hse06_gap_eV": 1.19, "r2scan_rvv10_gap_without_spin_orbit_coupling_eV": 0.36, "spin_orbit_coupling_included": true, "bare_ionisation_energy_eV": 5.83, "bare_electron_affinity_eV": 4.64}, "film": {"formula": "CaTiO3", "space_group": "Pnma", "lattice_lengths_A": [5.444, 7.62, 5.363], "face": "(001)", "cells_in_the_ending": 1, "outer_planes_before_relaxing": "O₂, O at 0.7 Å, Ca₂Ti₂ at 1.1 Å, O at 1.5 Å", "on_the_relaxed_bare_face": "each element's outermost atom lies at a depth of 0.0 Å for O, 0.7 Å for Ca and 0.9 Å for Ti", "note": "The lattice lengths are the unstrained crystal's, and the bare levels the strained film's.", "hse06_gap_eV": 3.93, "r2scan_rvv10_gap_without_spin_orbit_coupling_eV": 2.82, "spin_orbit_coupling_included": false, "bare_ionisation_energy_eV": 7.26, "bare_electron_affinity_eV": 3.34}, "fit": "2 cells of CaTiO₃(001) on 2 of CuInS₂(110), with [010] along [1-10], in 86.3 Å² and 236 atoms; the film is strained by +2.0% and +2.0% in the plane and −1.4% along its normal", "values": {"valence_offset_eV": -2.53, "conduction_offset_eV": 0.21, "work_of_separation_J_per_m2": 1.1, "shortest_distance_across_A": 2.19, "interface_dipole_eV": -1.09, "alignment": "straddling (type I), with the lower conduction edge in CuInS₂ and the higher valence edge in CuInS₂"}, "standard_errors": {}, "definitions": {"valence_offset_eV": "The film's valence edge less the substrate's.", "conduction_offset_eV": "The film's conduction edge less the substrate's.", "work_of_separation_J_per_m2": "The energy to part the interface into two relaxed slabs, with the film still strained.", "shortest_distance_across_A": "The shortest distance between an atom of the substrate and one of the film.", "interface_dipole_eV": "How far joining raises the film's levels against the substrate's, from where a common vacuum level puts them."}, "search": ["the learned potential PET-MAD, with D3's dispersion, relaxed 32 placings, and has a work of separation of 1.14 J/m² for this one", "CuInS₂ ends, before relaxing and in one cell of its face, in CuInS₂, CuInS₂ at 2.1 Å", "CaTiO₃ ends, before relaxing and in one cell of its face, in O₂, O at 0.7 Å, Ca₂Ti₂ at 1.1 Å, O at 1.5 Å"], "other_endings": [], "bonding": "shortest distance across 2.19 Å (O–In, the film's atom first); contacts within 1.17 times their covalent radii and 0.7 Å of both atoms' shortest: O–In 5.8 per nm² at 2.19–2.35 Å, Ti–S 4.6 per nm² at 2.78–2.85 Å, Ca–S 8.1 per nm² at 2.98–3.23 Å, Ca–Cu 2.3 per nm² at 3.21–3.54 Å", "structure": {"cell_A": [[4.459, 6.368, 0.0], [-9.094, 6.368, 0.0], [0.0, 0.0, 53.76]], "symbols": "S Cu In S S Cu In S S Cu In S S Cu In S S Cu In S S Cu In S S Cu In S S Cu In S S Cu In S S Cu In S S Cu In S S Cu In S S Cu In S S Cu In S S Cu In S S Cu In S S Cu In S S Cu In S S Cu In S S Cu In S S Cu In S S Cu In S S Cu In S S Cu In S O O O Ca Ti Ti Ca O O O O O O Ca Ti Ti Ca O O O O O O Ca Ti Ti Ca O O O O O O Ca Ti Ti Ca O O O O O O Ca Ti Ti Ca O O O O O O Ca Ti Ti Ca O O O O O O Ca Ti Ti Ca O O O O O O Ca Ti Ti Ca O O O O O O Ca Ti Ti Ca O O O O O O Ca Ti Ti Ca O O O O O O Ca Ti Ti Ca O O O O O O Ca Ti Ti Ca O O O O O O Ca Ti Ti Ca O O O O O O Ca Ti Ti Ca O O O", "substrate_atoms": 96, "positions_from_the_learned_potential_A": [[-3.39, 7.21, 6.69], [-0.85, 2.98, 7.37], [1.35, 6.0, 7.3], [1.05, 3.77, 6.57], [-4.75, 10.28, 8.64], [2.06, 3.31, 8.55], [-2.25, 6.4, 8.72], [-6.77, 7.34, 8.86], [1.14, 4.06, 10.54], [-5.69, 6.37, 10.65], [-1.18, 3.18, 10.65], [-3.5, 7.07, 10.78], [-6.91, 7.07, 12.49], [0.0, 0.0, 12.6], [2.23, 3.18, 12.6], [-4.55, 10.44, 12.71], [-3.39, 7.26, 14.43], [-1.16, 3.18, 14.54], [-5.71, 6.37, 14.54], [1.03, 3.89, 14.66], [-4.68, 10.26, 16.37], [-6.86, 9.55, 16.49], [0.0, 0.0, 16.49], [-6.78, 7.26, 16.6], [1.16, 4.07, 18.32], [-5.71, 6.37, 18.43], [-1.16, 3.18, 18.43], [-3.52, 7.07, 18.54], [-6.91, 7.07, 20.26], [0.0, 0.0, 20.37], [-6.86, 9.55, 20.37], [-4.55, 10.44, 20.49], [-3.39, 7.26, 22.2], [-1.16, 3.18, 22.32], [-5.71, 6.37, 22.32], [1.03, 3.89, 22.43], [-4.68, 10.24, 24.13], [-6.85, 9.53, 24.24], [-4.63, 12.72, 24.27], [-6.78, 7.25, 24.38], [1.11, 4.15, 25.97], [-5.78, 6.43, 26.29], [-1.14, 3.15, 26.1], [-3.52, 7.04, 26.32], [-6.71, 7.32, 28.17], [-8.67, 6.28, 27.72], [1.92, 3.45, 28.17], [-4.63, 10.43, 28.1], [-1.08, 0.84, 6.69], [-3.17, 9.35, 7.37], [-5.43, 6.0, 7.3], [-1.27, 10.14, 6.57], [-2.43, 3.92, 8.64], [-4.72, 3.31, 8.55], [-9.03, 6.4, 8.72], [0.01, 7.34, 8.86], [-5.64, 4.06, 10.54], [1.09, 6.37, 10.65], [-3.5, 9.55, 10.65], [3.27, 7.07, 10.78], [-0.13, 7.07, 12.49], [-2.32, 6.37, 12.6], [-4.55, 3.18, 12.6], [-2.23, 4.07, 12.71], [-1.07, 0.89, 14.43], [-3.48, 9.55, 14.54], [1.07, 6.37, 14.54], [-1.29, 10.26, 14.66], [-2.36, 3.89, 16.37], [-0.09, 9.55, 16.49], [-2.32, 6.37, 16.49], [-0.0, 7.26, 16.6], [-5.62, 4.07, 18.32], [1.07, 6.37, 18.43], [-3.48, 9.55, 18.43], [3.26, 7.07, 18.54], [-0.13, 7.07, 20.26], [-2.32, 6.37, 20.37], [-0.09, 9.55, 20.37], [-2.23, 4.07, 20.49], [-1.07, 0.89, 22.2], [-3.48, 9.55, 22.32], [1.07, 6.37, 22.32], [-1.29, 10.26, 22.43], [-2.4, 3.89, 24.1], [-0.12, 9.57, 24.29], [-2.31, 6.36, 24.26], [-0.0, 7.29, 24.36], [-5.68, 4.15, 26.07], [1.02, 6.43, 26.23], [-3.47, 9.49, 26.17], [3.27, 7.06, 26.33], [0.04, 7.18, 28.14], [-1.87, 6.2, 27.6], [-4.71, 3.33, 28.18], [-2.22, 4.04, 28.11], [-1.91, 3.67, 47.19], [0.39, 6.95, 47.19], [-2.36, 6.43, 46.62], [-1.99, 1.43, 46.3], [-0.88, 7.72, 46.26], [-3.07, 4.6, 46.26], [0.18, 4.65, 46.49], [-0.03, 0.05, 46.22], [-0.08, 2.68, 45.25], [1.94, 5.56, 45.25], [-2.33, 4.32, 44.64], [-0.37, 7.11, 44.64], [-2.29, 1.63, 44.02], [2.14, 3.28, 43.69], [1.25, 6.3, 43.68], [-0.99, 3.11, 43.68], [-4.21, 2.98, 43.58], [0.17, 4.65, 43.3], [0.09, 1.97, 42.56], [2.67, 5.65, 42.56], [-2.18, 3.56, 42.11], [0.4, 7.24, 42.1], [-2.11, 6.25, 41.39], [-1.96, 1.4, 41.07], [-1.1, 7.92, 41.01], [-3.33, 4.73, 41.01], [-0.15, 4.88, 40.95], [0.01, 0.03, 40.62], [0.08, 2.72, 39.91], [1.95, 5.41, 39.91], [-2.2, 4.31, 39.46], [-0.32, 7.0, 39.46], [-2.26, 1.62, 38.75], [2.13, 3.29, 38.43], [1.18, 6.33, 38.37], [-1.05, 3.14, 38.37], [-4.23, 3.0, 38.3], [0.16, 4.66, 37.98], [0.09, 1.97, 37.27], [2.67, 5.65, 37.27], [-2.18, 3.56, 36.82], [0.4, 7.24, 36.81], [-2.11, 6.25, 36.11], [-1.96, 1.4, 35.78], [-1.1, 7.92, 35.72], [-3.33, 4.73, 35.72], [-0.15, 4.88, 35.66], [0.01, 0.03, 35.33], [0.08, 2.71, 34.65], [1.97, 5.41, 34.67], [-2.19, 4.29, 34.15], [-0.29, 7.01, 34.15], [-2.24, 1.62, 33.4], [2.13, 3.28, 33.19], [1.12, 6.29, 33.07], [-1.08, 3.15, 33.07], [-4.23, 2.96, 33.07], [0.2, 4.65, 32.76], [0.29, 1.99, 32.12], [2.74, 5.47, 32.15], [-1.92, 3.6, 31.44], [0.45, 6.97, 31.45], [-2.23, 6.32, 30.66], [2.26, 7.89, 30.15], [-1.17, 8.01, 30.54], [-3.44, 4.77, 30.59], [-0.19, 4.91, 30.41], [0.02, 0.02, 30.27], [0.27, 2.79, 29.46], [2.0, 5.19, 29.48], [-6.46, 6.86, 47.19], [-4.16, 10.14, 47.19], [2.19, 3.24, 46.62], [-6.54, 4.61, 46.3], [-5.43, 10.9, 46.26], [-7.61, 7.79, 46.26], [-4.36, 7.83, 46.49], [-4.58, 3.23, 46.22], [-4.63, 5.87, 45.25], [-2.61, 8.75, 45.25], [-6.87, 7.51, 44.64], [-4.92, 10.3, 44.64], [-6.84, 4.81, 44.02], [-2.41, 6.47, 43.69], [-3.3, 9.48, 43.68], [-5.53, 6.29, 43.68], [-8.76, 6.17, 43.58], [-4.38, 7.83, 43.3], [-4.46, 5.15, 42.56], [-1.87, 8.83, 42.56], [-6.73, 6.74, 42.11], [-4.15, 10.42, 42.1], [-6.66, 9.44, 41.39], [-6.51, 4.59, 41.07], [-5.64, 11.1, 41.01], [-7.87, 7.92, 41.01], [-4.69, 8.06, 40.95], [-4.54, 3.21, 40.62], [-4.47, 5.9, 39.91], [-2.59, 8.59, 39.91], [-6.75, 7.5, 39.46], [-4.87, 10.19, 39.46], [-6.81, 4.8, 38.75], [-2.42, 6.47, 38.43], [-3.37, 9.51, 38.37], [-5.6, 6.32, 38.37], [-8.78, 6.18, 38.3], [-4.39, 7.85, 37.98], [-4.46, 5.15, 37.27], [-1.87, 8.83, 37.27], [-6.73, 6.74, 36.82], [-4.15, 10.42, 36.81], [-6.66, 9.44, 36.11], [-6.51, 4.59, 35.78], [-5.64, 11.1, 35.72], [-7.87, 7.92, 35.72], [-4.69, 8.06, 35.66], [-4.54, 3.21, 35.33], [-4.46, 5.91, 34.65], [-2.59, 8.56, 34.63], [-6.73, 7.46, 34.15], [-4.83, 10.16, 34.14], [-2.35, 11.12, 33.46], [-2.44, 6.49, 33.19], [-3.35, 9.58, 33.08], [-5.59, 6.4, 33.04], [-8.74, 6.2, 33.06], [-4.37, 7.8, 32.65], [-4.28, 5.12, 32.14], [-1.8, 8.65, 32.11], [-6.6, 6.68, 31.48], [-4.04, 10.29, 31.44], [-6.44, 9.29, 30.8], [-6.95, 4.93, 30.02], [-5.72, 11.16, 30.62], [-7.95, 7.99, 30.56], [-4.54, 8.03, 30.32], [-4.13, 2.91, 30.36], [-4.71, 5.27, 29.4], [-2.16, 9.01, 29.41]], "relaxed_positions_A": [[-3.39, 7.21, 6.69], [-0.85, 2.98, 7.37], [1.35, 6.0, 7.3], [1.05, 3.77, 6.57], [-4.75, 10.28, 8.64], [2.06, 3.31, 8.55], [-2.25, 6.4, 8.72], [-6.77, 7.34, 8.86], [1.14, 4.06, 10.54], [-5.69, 6.37, 10.65], [-1.18, 3.18, 10.65], [-3.5, 7.07, 10.78], [-6.91, 7.07, 12.49], [0.0, 0.0, 12.6], [2.23, 3.18, 12.6], [-4.55, 10.44, 12.71], [-3.39, 7.26, 14.43], [-1.16, 3.18, 14.54], [-5.71, 6.37, 14.54], [1.03, 3.89, 14.66], [-4.68, 10.26, 16.37], [-6.86, 9.55, 16.49], [0.0, 0.0, 16.49], [-6.78, 7.26, 16.6], [1.16, 4.07, 18.32], [-5.71, 6.37, 18.43], [-1.16, 3.18, 18.43], [-3.52, 7.07, 18.54], [-6.91, 7.07, 20.26], [0.0, 0.0, 20.37], [-6.86, 9.55, 20.37], [-4.55, 10.44, 20.49], [-3.39, 7.26, 22.2], [-1.16, 3.18, 22.32], [-5.71, 6.37, 22.32], [1.03, 3.89, 22.43], [-4.68, 10.23, 24.14], [-6.85, 9.54, 24.25], [-4.62, 12.71, 24.25], [-6.78, 7.26, 24.38], [1.11, 4.14, 26.0], [-5.77, 6.42, 26.28], [-1.13, 3.14, 26.11], [-3.52, 7.02, 26.33], [-6.7, 7.3, 28.2], [-8.63, 6.29, 27.66], [1.94, 3.43, 28.2], [-4.62, 10.45, 28.12], [-1.08, 0.84, 6.69], [-3.17, 9.35, 7.37], [-5.43, 6.0, 7.3], [-1.27, 10.14, 6.57], [-2.43, 3.92, 8.64], [-4.72, 3.31, 8.55], [-9.03, 6.4, 8.72], [0.01, 7.34, 8.86], [-5.64, 4.06, 10.54], [1.09, 6.37, 10.65], [-3.5, 9.55, 10.65], [3.27, 7.07, 10.78], [-0.13, 7.07, 12.49], [-2.32, 6.37, 12.6], [-4.55, 3.18, 12.6], [-2.23, 4.07, 12.71], [-1.07, 0.89, 14.43], [-3.48, 9.55, 14.54], [1.07, 6.37, 14.54], [-1.29, 10.26, 14.66], [-2.36, 3.89, 16.37], [-0.09, 9.55, 16.49], [-2.32, 6.37, 16.49], [-0.0, 7.26, 16.6], [-5.62, 4.07, 18.32], [1.07, 6.37, 18.43], [-3.48, 9.55, 18.43], [3.26, 7.07, 18.54], [-0.13, 7.07, 20.26], [-2.32, 6.37, 20.37], [-0.09, 9.55, 20.37], [-2.23, 4.07, 20.49], [-1.07, 0.89, 22.2], [-3.48, 9.55, 22.32], [1.07, 6.37, 22.32], [-1.29, 10.26, 22.43], [-2.4, 3.88, 24.11], [-0.12, 9.57, 24.29], [-2.3, 6.36, 24.25], [-0.0, 7.29, 24.37], [-5.68, 4.14, 26.07], [1.02, 6.42, 26.23], [-3.46, 9.48, 26.18], [3.27, 7.05, 26.32], [0.06, 7.17, 28.17], [-1.85, 6.21, 27.59], [-4.71, 3.32, 28.19], [-2.22, 4.04, 28.14], [-1.9, 3.66, 47.22], [0.4, 6.94, 47.22], [-2.35, 6.41, 46.65], [-1.98, 1.42, 46.33], [-0.87, 7.7, 46.29], [-3.05, 4.59, 46.29], [0.2, 4.64, 46.52], [-0.02, 0.04, 46.25], [-0.07, 2.67, 45.28], [1.95, 5.55, 45.28], [-2.31, 4.31, 44.67], [-0.36, 7.1, 44.67], [-2.28, 1.61, 44.05], [2.15, 3.27, 43.72], [1.26, 6.29, 43.71], [-0.97, 3.1, 43.71], [-4.2, 2.97, 43.61], [0.19, 4.63, 43.33], [0.1, 1.95, 42.59], [2.69, 5.63, 42.59], [-2.17, 3.54, 42.14], [0.41, 7.22, 42.13], [-2.1, 6.24, 41.42], [-1.95, 1.39, 41.1], [-1.08, 7.9, 41.04], [-3.31, 4.72, 41.04], [-0.13, 4.86, 40.98], [0.02, 0.01, 40.65], [0.09, 2.71, 39.94], [1.97, 5.39, 39.94], [-2.19, 4.3, 39.49], [-0.31, 6.99, 39.49], [-2.25, 1.6, 38.78], [2.14, 3.27, 38.46], [1.19, 6.31, 38.4], [-1.04, 3.13, 38.4], [-4.22, 2.98, 38.34], [0.17, 4.65, 38.01], [0.1, 1.95, 37.3], [2.69, 5.63, 37.3], [-2.17, 3.54, 36.85], [0.41, 7.22, 36.84], [-2.1, 6.24, 36.14], [-1.95, 1.39, 35.81], [-1.08, 7.9, 35.75], [-3.31, 4.72, 35.75], [-0.13, 4.86, 35.69], [0.02, 0.01, 35.36], [0.09, 2.69, 34.69], [1.98, 5.4, 34.71], [-2.18, 4.28, 34.18], [-0.28, 7.0, 34.18], [-2.22, 1.6, 33.43], [2.13, 3.27, 33.22], [1.14, 6.28, 33.1], [-1.06, 3.13, 33.1], [-4.21, 2.94, 33.09], [0.21, 4.64, 32.79], [0.32, 1.99, 32.16], [2.75, 5.44, 32.19], [-1.9, 3.59, 31.47], [0.46, 6.96, 31.48], [-2.22, 6.31, 30.68], [2.27, 7.88, 30.16], [-1.16, 8.0, 30.57], [-3.43, 4.74, 30.62], [-0.18, 4.9, 30.43], [0.02, 0.01, 30.34], [0.28, 2.78, 29.51], [1.99, 5.16, 29.54], [-6.45, 6.84, 47.22], [-4.15, 10.12, 47.22], [2.2, 3.23, 46.65], [-6.52, 4.6, 46.33], [-5.42, 10.89, 46.29], [-7.6, 7.77, 46.29], [-4.35, 7.82, 46.52], [-4.56, 3.22, 46.25], [-4.62, 5.85, 45.28], [-2.59, 8.73, 45.28], [-6.86, 7.49, 44.67], [-4.9, 10.28, 44.67], [-6.82, 4.8, 44.05], [-2.4, 6.45, 43.72], [-3.28, 9.47, 43.71], [-5.52, 6.28, 43.71], [-8.74, 6.15, 43.61], [-4.36, 7.82, 43.33], [-4.44, 5.14, 42.59], [-1.86, 8.82, 42.59], [-6.72, 6.73, 42.14], [-4.13, 10.41, 42.13], [-6.65, 9.42, 41.42], [-6.49, 4.57, 41.1], [-5.63, 11.09, 41.04], [-7.86, 7.9, 41.04], [-4.68, 8.05, 40.98], [-4.53, 3.2, 40.65], [-4.46, 5.89, 39.94], [-2.58, 8.58, 39.94], [-6.73, 7.48, 39.49], [-4.85, 10.17, 39.49], [-6.8, 4.79, 38.78], [-2.41, 6.46, 38.46], [-3.36, 9.49, 38.4], [-5.59, 6.31, 38.4], [-8.77, 6.17, 38.34], [-4.38, 7.83, 38.01], [-4.44, 5.14, 37.3], [-1.86, 8.82, 37.3], [-6.72, 6.73, 36.85], [-4.13, 10.41, 36.84], [-6.65, 9.42, 36.14], [-6.49, 4.57, 35.81], [-5.63, 11.09, 35.75], [-7.86, 7.9, 35.75], [-4.68, 8.05, 35.69], [-4.53, 3.2, 35.36], [-4.45, 5.89, 34.68], [-2.58, 8.55, 34.67], [-6.72, 7.45, 34.18], [-4.83, 10.15, 34.18], [-2.33, 11.11, 33.49], [-2.43, 6.48, 33.21], [-3.33, 9.56, 33.1], [-5.57, 6.38, 33.07], [-8.72, 6.18, 33.08], [-4.36, 7.79, 32.69], [-4.26, 5.11, 32.17], [-1.8, 8.63, 32.15], [-6.59, 6.66, 31.51], [-4.03, 10.28, 31.47], [-6.43, 9.28, 30.81], [-6.96, 4.92, 30.04], [-5.71, 11.15, 30.65], [-7.94, 7.98, 30.59], [-4.53, 8.01, 30.35], [-4.11, 2.89, 30.42], [-4.72, 5.22, 29.45], [-2.12, 9.03, 29.44]], "largest_force_eV_per_A": 0.012}, "notes_on_the_results": {"warnings": ["The slab of CaTiO₃ carries a field, by which its levels are put 0.13 eV lower at the interface than in its middle. The values are less sure for that."]}, "run_times": ["structure search with the learned potential PET-MAD and D3 (236 atoms): 469 s on 16 vCPUs (Intel Xeon).", "r²SCAN+rVV10 potentials and edges of a bulk crystal in our DFT code, 2 runs (8 to 20 atoms): 5 to 10 s each on 16 vCPUs (AMD EPYC).", "HSE06 band edges of a bulk crystal in our DFT code (8 atoms): 9 s on 16 vCPUs (AMD EPYC).", "HSE06 band edges of a bulk crystal in our DFT code (20 atoms): 12 s on 60 vCPUs (AMD EPYC).", "r²SCAN+rVV10 relaxation of a slab in our DFT code, 3 runs (96 to 236 atoms): 74 to 1,494 s each on 16 vCPUs (AMD EPYC, Intel Xeon).", "r²SCAN+rVV10 single point of a slab in our DFT code, 3 runs (96 to 236 atoms): 51 to 588 s each on 16 vCPUs (AMD EPYC)."]}